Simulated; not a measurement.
{"series": "Pairs of Be on a site of Ga with a defect on a site of N in wurtzite GaN, at the charge +1", "what_changes": "the partner", "about": "These values are gathered from the members' own records, and the series may have further members that aren't given here. A pair of members is compared in the methods that have both. The methods disagree on it if two put it in opposite orders, each by more than any stated margin, and it's otherwise too close to tell if one is within that margin. Signs are counted likewise. A percentage is null where the mean size is within the margin. Agreement between methods doesn't show that they're right.", "quantities": [{"quantity": "the relaxation volume with the Fermi level tied to the conduction band's edge, in Å³", "methods_and_checks": ["Plane-wave PAW DFT, from supercells' stresses, with each method on its own lattice. Against measurements, and as a share of their mean size, HSE06 missed the volumes of 12 dopants in Si, Ge, GaAs and diamond by 20% on average, the pressure shifts of 16 levels in Si, Ge, GaAs and InP by 19%, and the traceless dipoles of 6 defects in Si and diamond by 26%, with every clear sign right. Most of those levels' shifts are largely the band's own. No other host was checked, and so no oxide or nitride."], "members": [{"member": "As on a site of N", "HSE06": 15.1, "DD-r²SCAN": 14.9, "r²SCAN": 14.2}, {"member": "F on a site of N", "HSE06": 4.8, "DD-r²SCAN": 4.6, "r²SCAN": 4.5}, {"member": "P on a site of N", "HSE06": 13.3, "DD-r²SCAN": 13.1, "r²SCAN": 13.0}], "agreement": {"margin": 0.7, "all methods": {"on_each_member's_sign": {"agree": 3, "disagree": 0}, "on_each_pair's_order": {"agree": 3, "disagree": 0}}, "DD-r²SCAN against HSE06": {"on_each_member's_sign": {"agree": 3, "disagree": 0}, "on_each_pair's_order": {"agree": 3, "disagree": 0}, "mean_difference": -0.2, "mean_absolute_difference_as_percent_of_the_mean_size": 1.8, "mean_absolute_difference_in_changes_between_members_as_percent_of_their_mean_size": 0.0}, "r²SCAN against HSE06": {"on_each_member's_sign": {"agree": 3, "disagree": 0}, "on_each_pair's_order": {"agree": 3, "disagree": 0}, "mean_difference": -0.5, "mean_absolute_difference_as_percent_of_the_mean_size": 4.5, "mean_absolute_difference_in_changes_between_members_as_percent_of_their_mean_size": 5.8}}}]}